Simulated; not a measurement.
{"material": "amorphous Si₈₇Al₁₃ oxynitride with 19% N", "family": "silicate, aluminate and oxynitride glasses", "design": {"Al": 13, "Mg": 0, "Sr": 0, "La": 0, "Y": 0, "Sc": 0, "Ta": 0, "Ti": 0, "nitrogen": 19}, "nominal_atomic_percent": {"Si": 31.44, "Al": 4.7, "O": 51.73, "N": 12.13}, "method": "One small cell of this glass, which a learned potential quenched from the melt. r²SCAN in the DFT code relaxed the atoms without spin, in a cell whose volume the potential had set, and HSE06 was run on the result. A gap lies between a cell's highest filled and lowest empty levels at Γ, so tail and defect states count. The formation energy is from the elements' crystals and O₂ and N₂ molecules, with no correction. The quench is many orders of magnitude faster than any real melt's, and the glass has no hydrogen or pores, so a deposited film may be denser or lighter. This composition may crystallise, unmix or lose nitrogen when it is really melted.", "check_against_measurements": "None of these values has been checked against measurements.", "atoms_in_the_cell": {"Al": 4, "N": 10, "O": 43, "Si": 26}, "shows_crystalline_order": false, "formation_energy_ev_per_atom": -2.495, "r2scan_gap_ev": 4.137, "hse06_gap_ev": 5.116, "relaxation": {"converged": true, "steps": 6, "energy_change_ev": -0.1, "largest_force_left_ev_per_angstrom": 0.028}, "structure_from_the_learned_potential": {"cubic_cell_side_angstrom": 10.385, "positions_angstrom": {"Al": [[2.221, 6.355, 5.782], [4.95, 9.872, 3.997], [4.711, 4.578, 8.705], [10.125, 1.308, 8.753]], "N": [[5.677, 1.497, 1.591], [9.568, 3.032, 9.302], [7.596, 2.57, 3.483], [1.654, 7.206, 10.091], [7.684, 1.266, 6.198], [7.972, 7.703, 3.56], [8.428, 10.326, 2.048], [1.315, 4.727, 5.892], [0.064, 6.749, 2.079], [1.202, 4.415, 3.136]], "O": [[9.955, 5.669, 9.923], [5.421, 9.599, 0.107], [1.684, 7.006, 4.258], [5.234, 2.205, 7.128], [7.135, 1.899, 8.883], [2.117, 7.169, 7.337], [10.122, 0.74, 7.103], [1.335, 1.207, 9.381], [2.654, 2.34, 6.322], [6.288, 5.704, 4.641], [4.13, 9.85, 2.498], [5.858, 10.238, 7.894], [7.801, 3.098, 0.887], [4.417, 0.801, 5.018], [5.781, 5.159, 7.17], [3.915, 8.514, 8.711], [1.657, 4.439, 0.424], [5.255, 8.181, 4.081], [8.575, 9.067, 7.234], [3.554, 4.34, 7.481], [3.892, 6.089, 5.508], [4.857, 3.557, 10.096], [6.703, 7.878, 6.039], [1.195, 2.098, 1.54], [0.691, 10.04, 1.09], [9.104, 0.359, 9.811], [4.763, 3.543, 5.068], [6.724, 10.326, 3.687], [3.248, 0.704, 0.489], [1.327, 3.975, 8.378], [7.803, 3.907, 6.202], [9.614, 5.599, 4.418], [3.472, 3.244, 1.94], [9.795, 2.961, 4.909], [7.284, 4.427, 8.928], [5.836, 4.169, 2.096], [8.172, 5.251, 2.347], [3.708, 5.999, 9.542], [8.236, 6.337, 7.407], [9.367, 8.274, 0.241], [6.552, 7.927, 8.684], [2.813, 6.169, 1.917], [9.143, 9.919, 4.768]], "Si": [[7.932, 3.08, 9.652], [9.054, 6.389, 3.098], [7.4, 3.858, 2.303], [9.464, 9.87, 0.701], [5.435, 9.093, 8.956], [6.506, 7.327, 4.531], [7.424, 4.94, 7.379], [8.21, 9.423, 3.52], [1.475, 6.174, 2.928], [1.64, 0.864, 0.515], [2.757, 7.415, 8.752], [2.552, 5.914, 0.362], [8.193, 2.653, 5.183], [1.896, 3.481, 1.909], [7.552, 7.833, 7.388], [4.219, 2.168, 5.832], [2.144, 3.77, 6.985], [0.019, 7.047, 0.367], [4.615, 0.17, 1.167], [7.142, 1.141, 2.521], [5.069, 5.066, 5.568], [8.92, 0.018, 6.337], [4.953, 3.09, 1.26], [0.275, 4.255, 9.529], [6.514, 1.298, 7.512], [0.281, 4.33, 4.64]]}}, "structure_relaxed_by_dft": {"cubic_cell_side_angstrom": 10.385, "positions_angstrom": {"Al": [[2.225, 6.352, 5.78], [4.931, 9.862, 4.013], [4.688, 4.556, 8.704], [10.15, 1.294, 8.736]], "N": [[5.677, 1.503, 1.597], [9.58, 3.017, 9.298], [7.577, 2.568, 3.481], [1.657, 7.213, 10.097], [7.688, 1.257, 6.2], [7.957, 7.694, 3.562], [8.431, 10.312, 2.044], [1.348, 4.708, 5.862], [0.061, 6.742, 2.078], [1.193, 4.41, 3.128]], "O": [[9.955, 5.675, 9.903], [5.433, 9.627, 0.09], [1.687, 6.996, 4.25], [5.238, 2.218, 7.157], [7.146, 1.882, 8.889], [2.105, 7.146, 7.348], [10.138, 0.745, 7.08], [1.357, 1.192, 9.363], [2.666, 2.324, 6.349], [6.294, 5.71, 4.681], [4.159, 9.837, 2.489], [5.859, 10.234, 7.875], [7.8, 3.098, 0.877], [4.445, 0.819, 5.023], [5.765, 5.167, 7.197], [3.918, 8.51, 8.704], [1.653, 4.453, 0.415], [5.231, 8.165, 4.088], [8.578, 9.091, 7.279], [3.54, 4.378, 7.474], [3.908, 6.131, 5.512], [4.848, 3.546, 10.102], [6.709, 7.929, 6.032], [1.182, 2.106, 1.507], [0.703, 10.04, 1.062], [9.12, 0.361, 9.803], [4.746, 3.557, 5.099], [6.724, 10.315, 3.693], [3.26, 0.725, 0.5], [1.314, 3.952, 8.357], [7.777, 3.903, 6.214], [9.627, 5.61, 4.42], [3.469, 3.245, 1.944], [9.768, 2.973, 4.917], [7.309, 4.422, 8.928], [5.831, 4.184, 2.093], [8.185, 5.238, 2.354], [3.703, 5.999, 9.542], [8.209, 6.348, 7.392], [9.369, 8.281, 0.231], [6.547, 7.937, 8.68], [2.821, 6.156, 1.921], [9.129, 9.885, 4.779]], "Si": [[7.946, 3.07, 9.644], [9.05, 6.391, 3.107], [7.398, 3.855, 2.289], [9.48, 9.883, 0.69], [5.429, 9.101, 8.952], [6.49, 7.329, 4.54], [7.408, 4.947, 7.387], [8.198, 9.415, 3.521], [1.482, 6.165, 2.923], [1.649, 0.87, 0.501], [2.76, 7.391, 8.75], [2.555, 5.923, 0.364], [8.173, 2.65, 5.19], [1.884, 3.478, 1.906], [7.55, 7.854, 7.387], [4.226, 2.169, 5.855], [2.151, 3.759, 6.977], [0.019, 7.052, 0.361], [4.617, 0.169, 1.167], [7.131, 1.128, 2.53], [5.054, 5.078, 5.585], [8.935, 0.011, 6.338], [4.948, 3.092, 1.275], [0.277, 4.252, 9.511], [6.514, 1.295, 7.513], [0.278, 4.324, 4.635]]}}, "run_times": ["a learned potential's quench at 7 K/ps in LAMMPS, 4 melts to a run, 4 runs (399 to 401 atoms): 3,647 to 5,802 s each on 4 vCPUs (AMD EPYC, Intel Xeon).", "a learned potential's quench of 6 small cells in LAMMPS (80 atoms): 298 s on 4 vCPUs (AMD EPYC).", "r²SCAN relaxation, 6 runs (80 to 83 atoms): 13 to 71 s each on 16 vCPUs (AMD EPYC, Intel Xeon).", "r²SCAN single point, 6 runs (80 to 83 atoms): 10 to 18 s each on 16 vCPUs (AMD EPYC, Intel Xeon).", "HSE06 single point, 6 runs (80 to 83 atoms): 11 to 20 s each on 16 vCPUs (AMD EPYC)."]}